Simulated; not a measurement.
{"formula": "BaTi3Bi4", "space_group": "Fmmm", "property": "plasma frequency and Fermi velocity", "method": {"name": "r²SCAN+rVV10", "program": "The DFT code and BoltzTraP2 26.3.1", "known_error": "In our tests on 28 metals, its plasma frequencies missed the measured ones by 13% in the median and were mostly too high, most of all in the magnets Fe and FeSn, at 1.7 and 2.6 times the measured."}, "notes": ["BoltzTraP2 interpolated the bands from 255 irreducible k-points. The sums over the Fermi surface are at 300 K, without spin–orbit coupling. The plasma frequency is Drude's, unscreened. All electrons are taken to have one mean free path λ, which isn't calculated. Correlations that make electrons heavier are left out."], "values": {"plasma_frequency_eV": 2.31, "rms_fermi_velocity_1e5_m_per_s": 4.03, "resistivity_times_mean_free_path_1e-16_ohm_m2": 37.2, "lowest_plasma_frequency_eV": 0.49, "highest_plasma_frequency_eV": 2.83, "resistivity_times_mean_free_path_along_best_axis_1e-16_ohm_m2": 25.1, "resistivity_times_mean_free_path_along_worst_axis_1e-16_ohm_m2": 792}, "structure": {"cell": {"a": 6.041, "b": 10.419, "c": 26.507}, "sites": [["Ba", "8i", 0, 0, 0.1981], ["Ti", "8i", 0, 0, 0.4142], ["Ti", "16j", 0.25, 0.25, 0.087], ["Bi", "8h", 0, 0.3319, 0], ["Bi", "8i", 0, 0, 0.0652], ["Bi", "16m", 0, 0.165, 0.3273]], "relaxed_in": "r²SCAN+rVV10", "starting_structure": "a guess, made by putting other elements into another crystal's structure, and relaxing or resizing it with learned potentials"}, "ground_state": {"method": "r²SCAN+rVV10", "program": "dft", "energy_above_hull_meV_per_atom": 0, "magnetic_order": "none"}, "notes_on_the_results": {"notes": ["The plasma frequency is 2.83 eV along a, 2.80 along b and 0.49 along c, with a root mean square of 2.31. On their own k-mesh, these sums have 0.33 states per eV and atom at the Fermi level.", "The resistivity times λ is 25.1 × 10⁻¹⁶ Ω m² along a, 25.3 along b and 792 along c, with a harmonic mean of 37.2."]}, "run_times": {"this_property": ["r²SCAN+rVV10 single point with band energies, 5 runs (16 atoms, 120 k-points): from 17 s (bands at 40 k-points) to 65 s (bands at 320 k-points) on 16 vCPUs (AMD EPYC), summing to 3.8 min.", "BoltzTraP2, band interpolation and Boltzmann transport, 3 runs (16 atoms): from 2 s (7 bands, 110 irreducible k-points) to 3 s (7 bands, 255 irreducible k-points) on 4 vCPUs (AMD EPYC), summing to 8 s.", "Together these used 62 vCPU-minutes."]}}